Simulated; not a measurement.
{"formula": "FrPbF3", "space_group": "R3c", "property": "orbital make-up of the electronic states", "method": {"name": "r²SCAN, with Löwdin's projections of the states", "program": "our DFT code", "known_error": "In our tests on 61 crystals, our DFT code and VASP agreed within 0.05 eV on a centre and 1 point on a share nine times in ten, but another choice of orbitals often changes a share by 10 to 60% of itself, and typically moves a centre by 0.1 eV, or by 0.3 for an early metal's d and 0.7 for a metal's p."}, "notes": ["Our DFT code projects the states on free atoms' orbitals, made orthogonal by Löwdin's method, and our own script averages over energy, so counts and shares are approximate.", "A shell's centre is the mean energy of the middle 80% of its filled states, over all its element's atoms, and its marks are the means around their 10% and 90% points. Its count includes its share of the bonds, so a formally empty shell has one too.", "What a shell has below the lowest energy that is counted, as in the 2s bands of N, O and F, is left out, so its count can be short.", "Energies are from the valence-band top, and states are counted down to −12 eV, or −17 for Pb 6s. A shell may have gaps between its marks, so its centre is a mean and needn't be a level. Weight in a distant band can pull a mark far out, and the centre too.", "The shares of the highest filled and the lowest empty state are means over any states that are degenerate with them. Those within 0.3 eV can differ, since a flatter band nearby can outweigh that state.", "The rest of the states lies in shells that aren't named, such as most elements' outer s, or in no orbital, as between the atoms. Most metals' empty p shells aren't projected on, so their neighbours' counts and shares take in part of that weight.", "These states are calculated without spin–orbit coupling, which would split Pb 6p.", "The remaining notes are on the crystal's structure and ground state.", "Nearly all the compounds of Fr from which the hull is built are copies of like elements' compounds, so a missing competing phase is likelier than usual.", "Without spin–orbit coupling, the gap in r²SCAN of a halide of Tl or Pb is typically about 10% too narrow.", "With spin–orbit coupling a gap in r²SCAN is usually too narrow, so it needn't be nearer the real one than the gap without."], "structure": {"cell": {"a": 6.931, "c": 16.369}, "sites": [["Fr", "6a", 0, 0, 0], ["Pb", "6a", 0, 0, 0.2488], ["F", "18b", 0.0332, 0.4797, 0.005]], "relaxed_in": "r²SCAN", "starting_structure": "a guess, made by putting other elements into another crystal's structure, with its cell estimated from like compounds, by learned potentials and a fit to DFT's volumes"}, "values": {"filled_shells": {"Pb 6s": {"electrons_per_atom": 1.9, "centre_eV": -5.47, "lower_mark_eV": -7.9, "upper_mark_eV": -1.0}, "Pb 6p": {"electrons_per_atom": 0.7, "centre_eV": -4.26, "lower_mark_eV": -6.3, "upper_mark_eV": -2.0}, "F 2p": {"electrons_per_atom": 5.7, "centre_eV": -3.4, "lower_mark_eV": -5.0, "upper_mark_eV": -2.6}}, "shares_within_0.3_eV_of_the_valence_band_top_percent": {"F 2p": 54, "Pb 6s": 37, "Pb 6p": 8, "the rest": 1}, "shares_within_0.3_eV_of_the_conduction_band_bottom_percent": {"Pb 6p": 77, "F 2p": 4, "the rest": 19}, "shares_of_the_highest_filled_state_percent": {"F 2p": 54, "Pb 6s": 37, "Pb 6p": 8, "the rest": 1}, "shares_of_the_lowest_empty_state_percent": {"Pb 6p": 86, "F 2p": 1, "the rest": 13}}, "ground_state": {"method": "r²SCAN", "program": "our DFT code", "energy_above_hull_meV_per_atom": 0, "magnetic_order": "none"}, "run_times": {"this_property": ["Our DFT code, r²SCAN single point with density of states (10 atoms, 5×5×5 k-mesh, 10×10×10 k-mesh for the density of states): 30 s on 16 vCPUs (Intel Xeon)."]}}